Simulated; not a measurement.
{"series": "Adsorption of the fluoromethanes on bare α-Al₂O₃(0001)", "what_changes": "the number of F", "about": "These values are gathered from the members' own records, and the series may have further members that aren't given here. A pair of members is compared in the methods that have both. The methods disagree on it if two put it in opposite orders, each by more than any stated margin, and it's otherwise too close to tell if one is within that margin. Signs are counted likewise. A percentage is null where the mean size is within the margin. Agreement between methods doesn't show that they're right.", "quantities": [{"quantity": "adsorption energy, in eV", "methods_and_checks": ["Plane-wave PAW DFT, with one adsorbate in a periodic slab's cell. A learned potential proposed the poses, r²SCAN+rVV10 relaxed the best, and the other functionals took its lowest structure, which they relaxed again on metals and left as it was elsewhere, so another form may be lower in them. Each value is for the lowest structure found in which the adsorbate stays whole, counted from the clean slab and the free adsorbate, and is negative for binding. A member that reacted in every start, or in effect in its lowest structure, is missing. Reactions weren't searched for and no barrier was calculated, so a member with no remark on a lower product may be only metastable too. Members can also differ in their cell, as each one's coverage shows, and unlike surfaces in their slab's thickness and in how fully they're ended."], "members": [{"member": "CH4", "note": "0.7 per nm²; C partly bonded to the surface's Al at 2.38 Å", "r²SCAN+rVV10": -0.38, "rev-vdW-DF2": -0.29, "RPBE-D3": -0.26, "HSE06-D3": -0.4, "ωB97M-V": -0.37}, {"member": "CH3F", "note": "0.7 per nm²; F bonded to the surface's Al at 1.89 Å; its class is unchecked against measurements", "r²SCAN+rVV10": -1.08, "rev-vdW-DF2": -0.91, "RPBE-D3": -0.82, "HSE06-D3": -1.0, "ωB97M-V": -1.06}, {"member": "CH2F2", "note": "0.7 per nm²; F bonded to the surface's Al at 1.91 Å; its class is unchecked against measurements", "r²SCAN+rVV10": -0.95, "rev-vdW-DF2": -0.79, "RPBE-D3": -0.73, "HSE06-D3": -0.87, "ωB97M-V": -0.93}, {"member": "CHF3", "note": "0.7 per nm²; F bonded to the surface's Al at 1.94 Å; its class is unchecked against measurements", "r²SCAN+rVV10": -0.84, "rev-vdW-DF2": -0.69, "RPBE-D3": -0.61, "HSE06-D3": -0.73, "ωB97M-V": -0.81}, {"member": "CF4", "note": "0.7 per nm²; F bonded to the surface's Al at 2.05 Å; its class is unchecked against measurements", "r²SCAN+rVV10": -0.45, "rev-vdW-DF2": -0.31, "RPBE-D3": -0.21, "HSE06-D3": -0.34, "ωB97M-V": -0.42}], "agreement": {"margin": 0.05, "all methods": {"on_each_member's_sign": {"agree": 5, "disagree": 0}, "on_each_pair's_order": {"agree": 9, "disagree": 1}}, "rev-vdW-DF2 against r²SCAN+rVV10": {"on_each_member's_sign": {"agree": 5, "disagree": 0}, "on_each_pair's_order": {"agree": 9, "disagree": 0, "too_close_to_tell": 1}, "mean_difference": 0.142, "mean_absolute_difference_as_percent_of_the_mean_size": 19.2, "mean_absolute_difference_in_changes_between_members_as_percent_of_their_mean_size": 9.5}, "RPBE-D3 against r²SCAN+rVV10": {"on_each_member's_sign": {"agree": 5, "disagree": 0}, "on_each_pair's_order": {"agree": 9, "disagree": 0, "too_close_to_tell": 1}, "mean_difference": 0.214, "mean_absolute_difference_as_percent_of_the_mean_size": 28.9, "mean_absolute_difference_in_changes_between_members_as_percent_of_their_mean_size": 15.8}, "HSE06-D3 against r²SCAN+rVV10": {"on_each_member's_sign": {"agree": 5, "disagree": 0}, "on_each_pair's_order": {"agree": 9, "disagree": 1}, "mean_difference": 0.072, "mean_absolute_difference_as_percent_of_the_mean_size": 10.8, "mean_absolute_difference_in_changes_between_members_as_percent_of_their_mean_size": 15.3}, "ωB97M-V against r²SCAN+rVV10": {"on_each_member's_sign": {"agree": 5, "disagree": 0}, "on_each_pair's_order": {"agree": 9, "disagree": 0, "too_close_to_tell": 1}, "mean_difference": 0.022, "mean_absolute_difference_as_percent_of_the_mean_size": 3.0, "mean_absolute_difference_in_changes_between_members_as_percent_of_their_mean_size": 2.6}}}]}